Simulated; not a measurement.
{"material": "P-42₁m BaTe₃(001) on Pnnm FeP₂(101)", "family": "junctions of semiconductors and insulators", "design": {"substrate": "FeP2", "film": "BaTe3", "fit": 1}, "method": "One abrupt interface between two stoichiometric slabs in vacuum, at 0 K, with the film strained to the substrate. Indices are on the axes of each space group's standard setting. Each crystal was relaxed beforehand in r²SCAN+rVV10 in VASP. The learned potential PET-MAD ranked its faces and endings, and with D3 chose the arrangement, and but for magnetic metals and some other magnets set the film's thinning and inner displacements and each slab's far face, which DFT holds as they are. r²SCAN+rVV10 in our DFT code (PAW, 480 eV, dipole correction) relaxed up to 6 Å on each side of the interface, and the same atoms of each slab alone, for up to three pairs of endings. The values are those of the pair with the highest work of separation less the cost of its two cuts, which is the potential's less what the bare slabs gain in DFT. Band edges are those of the unstrained bulk crystals in HSE06, plus any spin–orbit shift from r²SCAN in VASP, lined up by the atoms' potentials in each slab's middle, and followed to the interface along any field there.", "check_against_measurements": {"summary": "The valence offsets were compared with published measurements on 103 pairs, whatever face was measured, and the conduction offsets on 40, many of them derived from measured gaps. They were 0.91 and 0.93 eV off (root mean square). Half of the valence offsets were within 0.38 eV, but 19 missed by over 1 eV, and the worst by 3.9 eV. Sorted afterwards, those with a face that is said to be made neutral by a partly filled plane, or with a warning of a field, did no better than predicting no change, and those with a gap of over 6 eV were about 1.2 eV off. The work and the dipole are unchecked. About a fifth of the library was added after this comparison: most of its magnets, ordered alloys and semimetals, every crystal of over 24 atoms, and those with Pr, Nd or a noble gas.", "properties": {"valence offset": {"bar": "missed, with a mean error in a change of 0.92 eV, against a bar of 0.35 and 1.76 for predicting no change", "least_change_taken_as_resolved": "0.95 eV"}, "conduction offset": {"bar": "missed, with a mean error in a change of 0.70 eV, against a bar of 0.35 and 1.42 for predicting no change", "least_change_taken_as_resolved": "0.95 eV"}}}, "warnings": ["Nothing tests how far the two crystals would react in time, or whether this interface could be grown. Other faces, endings or oxygen contents can give very different values."], "caution": "Some of these results are doubtful; see the notes after them.", "substrate": {"formula": "FeP2", "space_group": "Pnnm", "lattice_lengths_A": [4.918, 5.621, 2.711], "face": "(101)", "cells_in_the_ending": 1, "outer_planes_before_relaxing": "P₂, Fe₂ at 0.4 Å, P₂ at 0.8 Å, P₂ at 2.4 Å", "on_the_relaxed_bare_face": "each element's outermost atom lies at a depth of 0.0 Å for P and 0.3 Å for Fe", "hse06_gap_eV": 1.61, "r2scan_rvv10_gap_without_spin_orbit_coupling_eV": 0.68, "spin_orbit_coupling_included": false, "bare_ionisation_energy_eV": 5.75, "bare_electron_affinity_eV": 4.14}, "film": {"formula": "BaTe3", "space_group": "P-42_1m", "lattice_lengths_A": [7.971, 7.971, 4.426], "face": "(001)", "cells_in_the_ending": 1, "outer_planes_before_relaxing": "Te₂, Te at 1.7 Å, Ba₂ at 2.2 Å, Te at 2.7 Å (the cut goes through a plane of Te₄, and leaves it partly filled, with Te₂)", "on_the_relaxed_bare_face": "each element's outermost atom lies at a depth of 0.0 Å for Te and 2.1 Å for Ba", "note": "The lattice lengths are the unstrained crystal's, and the bare levels the strained film's.", "hse06_gap_eV": 1.38, "r2scan_rvv10_gap_without_spin_orbit_coupling_eV": 1.07, "spin_orbit_coupling_included": true, "bare_ionisation_energy_eV": 6.11, "bare_electron_affinity_eV": 4.73}, "fit": "1 cell of BaTe₃(001) on 2 of FeP₂(101), with [100] along [11-1], in 63.1 Å² and 160 atoms; the film is strained by −0.3% and −0.4% in the plane and +0.4% along its normal", "values": {"valence_offset_eV": -0.17, "conduction_offset_eV": -0.4, "work_of_separation_J_per_m2": 1.05, "shortest_distance_across_A": 2.56, "interface_dipole_eV": 0.19, "alignment": "staggered (type II), with the lower conduction edge in BaTe₃ and the higher valence edge in FeP₂"}, "standard_errors": {}, "definitions": {"valence_offset_eV": "The film's valence edge less the substrate's.", "conduction_offset_eV": "The film's conduction edge less the substrate's.", "work_of_separation_J_per_m2": "The energy to part the interface into two relaxed slabs, with the film still strained.", "shortest_distance_across_A": "The shortest distance between an atom of the substrate and one of the film.", "interface_dipole_eV": "How far joining raises the film's levels against the substrate's, from where a common vacuum level puts them."}, "search": ["the learned potential PET-MAD, with D3's dispersion, relaxed 32 placings, and has a work of separation of 0.94 J/m² for this one", "FeP₂ ends, before relaxing and in one cell of its face, in P₂, Fe₂ at 0.4 Å, P₂ at 0.8 Å, P₂ at 2.4 Å", "BaTe₃ ends, before relaxing and in one cell of its face, in Te₂, Te at 1.7 Å, Ba₂ at 2.2 Å, Te at 2.7 Å (the cut goes through a plane of Te₄, and leaves it partly filled, with Te₂)"], "other_endings": [], "bonding": "shortest distance across 2.56 Å (Te–Fe, the film's atom first); contacts within 1.17 times their covalent radii and 0.7 Å of both atoms' shortest: Te–Fe 3.2 per nm² at 2.56–2.60 Å, Te–P 1.6 per nm² at 2.56 Å", "structure": {"cell_A": [[5.616, 5.621, 0.0], [-5.616, 5.621, 0.0], [0.0, 0.0, 60.48]], "symbols": "P P Fe Fe P P P P Fe Fe P P P P Fe Fe P P P P Fe Fe P P P P Fe Fe P P P P Fe Fe P P P P Fe Fe P P P P Fe Fe P P P P Fe Fe P P P P Fe Fe P P P P Fe Fe P P P P Fe Fe P P P P Fe Fe P P P P Fe Fe P P P P Fe Fe P P P P Fe Fe P P P P Fe Fe P P P P Fe Fe P P P P Fe Fe P P P P Fe Fe P P Te Te Te Ba Ba Te Te Te Te Te Te Ba Ba Te Te Te Te Te Te Ba Ba Te Te Te Te Te Te Ba Ba Te Te Te Te Te Te Ba Ba Te Te Te", "substrate_atoms": 120, "positions_from_the_learned_potential_A": [[-0.22, 9.22, 7.32], [2.59, 4.85, 7.32], [-5.03, 5.57, 7.67], [-2.22, 8.49, 7.67], [1.34, 2.06, 7.81], [-1.47, 6.38, 7.81], [-1.5, 9.16, 9.56], [1.31, 4.9, 9.56], [-0.78, 5.63, 9.97], [2.03, 2.8, 9.97], [-0.02, 7.69, 10.35], [-2.82, 6.37, 10.35], [2.81, 3.55, 11.91], [-0.0, 10.51, 11.91], [-2.07, 5.62, 12.31], [0.74, 2.81, 12.31], [-1.34, 7.7, 12.72], [-4.14, 6.36, 12.72], [1.5, 3.55, 14.28], [4.31, 4.89, 14.28], [-3.38, 5.62, 14.69], [-0.57, 8.43, 14.69], [-2.64, 7.7, 15.09], [0.16, 0.73, 15.09], [0.19, 3.55, 16.66], [3.0, 4.89, 16.66], [-4.69, 5.62, 17.06], [-1.88, 8.43, 17.06], [1.66, 2.08, 17.47], [-1.15, 6.36, 17.47], [-1.12, 9.17, 19.03], [1.69, 4.89, 19.03], [-0.38, 5.62, 19.44], [2.43, 2.81, 19.44], [0.35, 2.08, 19.84], [-2.45, 6.36, 19.84], [3.19, 3.55, 21.4], [0.38, 4.89, 21.4], [-1.69, 5.62, 21.81], [1.12, 2.81, 21.81], [-0.95, 7.7, 22.22], [-3.76, 6.36, 22.22], [1.88, 3.55, 23.78], [4.69, 4.89, 23.78], [-3.0, 5.62, 24.18], [-0.19, 8.43, 24.18], [-2.25, 7.7, 24.59], [0.56, 0.73, 24.59], [0.58, 3.55, 26.14], [3.39, 4.88, 26.15], [-4.28, 5.61, 26.54], [-1.46, 8.44, 26.54], [2.07, 2.09, 26.92], [-0.73, 6.35, 26.95], [-0.76, 9.19, 28.64], [2.09, 4.85, 28.59], [-5.57, 5.65, 28.9], [-2.8, 8.38, 28.81], [0.81, 2.06, 29.15], [-2.0, 6.4, 29.13], [-0.22, 3.59, 7.32], [-3.03, 4.85, 7.32], [0.58, 5.57, 7.67], [-2.22, 2.87, 7.67], [1.34, 7.68, 7.81], [4.14, 6.38, 7.81], [-1.5, 3.54, 9.56], [-4.31, 4.9, 9.56], [4.84, 5.63, 9.97], [2.03, 8.43, 9.97], [-0.02, 2.06, 10.35], [2.79, 6.37, 10.35], [-2.81, 3.55, 11.91], [-0.0, 4.89, 11.91], [3.54, 5.62, 12.31], [0.74, 8.43, 12.31], [-1.34, 2.08, 12.72], [1.47, 6.36, 12.72], [1.5, 9.17, 14.28], [-1.31, 4.89, 14.28], [2.24, 5.62, 14.69], [-0.57, 2.81, 14.69], [2.97, 7.7, 15.09], [0.16, 6.36, 15.09], [0.19, 9.17, 16.66], [-2.62, 4.89, 16.66], [0.93, 5.62, 17.06], [-1.88, 2.81, 17.06], [1.66, 7.7, 17.47], [4.47, 6.36, 17.47], [-1.12, 3.55, 19.03], [-3.93, 4.89, 19.03], [5.23, 5.62, 19.44], [2.43, 8.43, 19.44], [0.35, 7.7, 19.84], [3.16, 6.36, 19.84], [-2.43, 3.55, 21.4], [0.38, 10.51, 21.4], [3.93, 5.62, 21.81], [1.12, 8.43, 21.81], [-0.95, 2.08, 22.22], [1.85, 6.36, 22.22], [1.88, 9.17, 23.78], [-0.93, 4.89, 23.78], [2.62, 5.62, 24.18], [-0.19, 2.81, 24.18], [3.36, 7.7, 24.58], [0.55, 6.35, 24.59], [0.58, 9.17, 26.16], [-2.22, 4.88, 26.15], [1.33, 5.62, 26.54], [-1.46, 2.81, 26.52], [2.08, 7.7, 26.92], [4.88, 6.34, 26.94], [-0.76, 3.55, 28.62], [-3.53, 4.84, 28.61], [0.04, 5.63, 28.88], [2.82, 8.37, 28.8], [0.77, 7.7, 29.32], [3.61, 6.4, 29.1], [2.9, 3.12, 53.16], [-1.61, 3.13, 53.16], [0.64, 3.12, 51.51], [3.45, 5.94, 51.07], [-2.17, 5.94, 51.06], [0.66, 8.74, 50.29], [-4.97, 5.47, 48.79], [0.65, 6.38, 48.8], [2.96, 3.12, 48.75], [-1.68, 3.12, 48.76], [0.64, 3.11, 47.13], [3.45, 5.92, 46.59], [-2.16, 5.93, 46.59], [0.65, 8.73, 46.04], [-4.96, 5.38, 44.38], [0.63, 6.46, 44.39], [2.91, 3.1, 44.34], [-1.62, 3.13, 44.35], [0.64, 3.11, 42.69], [3.45, 5.92, 42.15], [-2.16, 5.93, 42.14], [0.65, 8.73, 41.59], [-4.96, 5.38, 39.94], [0.63, 6.46, 39.94], [2.91, 3.1, 39.9], [-1.62, 3.13, 39.91], [0.64, 3.11, 38.25], [3.45, 5.92, 37.7], [-2.16, 5.93, 37.7], [0.65, 8.73, 37.15], [-4.97, 5.38, 35.47], [0.63, 6.41, 35.56], [3.03, 3.1, 35.51], [-1.73, 3.13, 35.47], [0.65, 3.08, 34.01], [3.31, 5.99, 33.34], [-2.1, 6.02, 33.23], [0.66, 8.15, 31.84], [-5.07, 5.37, 31.42], [0.63, 4.95, 31.31]], "relaxed_positions_A": [[-0.22, 9.22, 7.32], [2.59, 4.85, 7.32], [-5.03, 5.57, 7.67], [-2.22, 8.49, 7.67], [1.34, 2.06, 7.81], [-1.47, 6.38, 7.81], [-1.5, 9.16, 9.56], [1.31, 4.9, 9.56], [-0.78, 5.63, 9.97], [2.03, 2.8, 9.97], [-0.02, 7.69, 10.35], [-2.82, 6.37, 10.35], [2.81, 3.55, 11.91], [-0.0, 10.51, 11.91], [-2.07, 5.62, 12.31], [0.74, 2.81, 12.31], [-1.34, 7.7, 12.72], [-4.14, 6.36, 12.72], [1.5, 3.55, 14.28], [4.31, 4.89, 14.28], [-3.38, 5.62, 14.69], [-0.57, 8.43, 14.69], [-2.64, 7.7, 15.09], [0.16, 0.73, 15.09], [0.19, 3.55, 16.66], [3.0, 4.89, 16.66], [-4.69, 5.62, 17.06], [-1.88, 8.43, 17.06], [1.66, 2.08, 17.47], [-1.15, 6.36, 17.47], [-1.12, 9.17, 19.03], [1.69, 4.89, 19.03], [-0.38, 5.62, 19.44], [2.43, 2.81, 19.44], [0.35, 2.08, 19.84], [-2.45, 6.36, 19.84], [3.19, 3.55, 21.4], [0.38, 4.89, 21.4], [-1.69, 5.62, 21.81], [1.12, 2.81, 21.81], [-0.95, 7.7, 22.22], [-3.76, 6.36, 22.22], [1.88, 3.55, 23.78], [4.69, 4.89, 23.78], [-3.0, 5.62, 24.18], [-0.19, 8.43, 24.18], [-2.26, 7.7, 24.6], [0.55, 0.73, 24.58], [0.56, 3.56, 26.14], [3.37, 4.88, 26.16], [-4.32, 5.62, 26.56], [-1.49, 8.45, 26.57], [2.04, 2.07, 26.93], [-0.77, 6.37, 26.96], [-0.84, 9.19, 28.67], [2.01, 4.86, 28.58], [-5.66, 5.66, 28.95], [-2.88, 8.36, 28.85], [0.73, 2.09, 29.24], [-2.08, 6.4, 29.23], [-0.22, 3.59, 7.32], [-3.03, 4.85, 7.32], [0.58, 5.57, 7.67], [-2.22, 2.87, 7.67], [1.34, 7.68, 7.81], [4.14, 6.38, 7.81], [-1.5, 3.54, 9.56], [-4.31, 4.9, 9.56], [4.84, 5.63, 9.97], [2.03, 8.43, 9.97], [-0.02, 2.06, 10.35], [2.79, 6.37, 10.35], [-2.81, 3.55, 11.91], [-0.0, 4.89, 11.91], [3.54, 5.62, 12.31], [0.74, 8.43, 12.31], [-1.34, 2.08, 12.72], [1.47, 6.36, 12.72], [1.5, 9.17, 14.28], [-1.31, 4.89, 14.28], [2.24, 5.62, 14.69], [-0.57, 2.81, 14.69], [2.97, 7.7, 15.09], [0.16, 6.36, 15.09], [0.19, 9.17, 16.66], [-2.62, 4.89, 16.66], [0.93, 5.62, 17.06], [-1.88, 2.81, 17.06], [1.66, 7.7, 17.47], [4.47, 6.36, 17.47], [-1.12, 3.55, 19.03], [-3.93, 4.89, 19.03], [5.23, 5.62, 19.44], [2.43, 8.43, 19.44], [0.35, 7.7, 19.84], [3.16, 6.36, 19.84], [-2.43, 3.55, 21.4], [0.38, 10.51, 21.4], [3.93, 5.62, 21.81], [1.12, 8.43, 21.81], [-0.95, 2.08, 22.22], [1.85, 6.36, 22.22], [1.88, 9.17, 23.78], [-0.93, 4.89, 23.78], [2.62, 5.62, 24.18], [-0.19, 2.81, 24.18], [3.36, 7.7, 24.59], [0.55, 6.36, 24.58], [0.56, 9.18, 26.16], [-2.24, 4.89, 26.16], [1.3, 5.62, 26.56], [-1.49, 2.82, 26.56], [2.04, 7.7, 26.93], [4.85, 6.37, 26.95], [-0.83, 3.57, 28.63], [-3.6, 4.86, 28.59], [-0.06, 5.64, 28.94], [2.74, 8.37, 28.85], [0.69, 7.69, 29.32], [3.53, 6.39, 29.16], [3.02, 3.09, 53.12], [-1.48, 3.11, 53.12], [0.77, 3.1, 51.47], [3.58, 5.91, 51.03], [-2.04, 5.91, 51.02], [0.78, 8.71, 50.25], [-4.84, 5.45, 48.75], [0.77, 6.35, 48.76], [3.09, 3.09, 48.71], [-1.55, 3.09, 48.72], [0.77, 3.08, 47.1], [3.58, 5.9, 46.55], [-2.04, 5.9, 46.55], [0.78, 8.7, 46.0], [-4.83, 5.35, 44.35], [0.76, 6.43, 44.35], [3.04, 3.07, 44.3], [-1.49, 3.1, 44.31], [0.77, 3.08, 42.65], [3.58, 5.9, 42.11], [-2.04, 5.9, 42.11], [0.78, 8.7, 41.56], [-4.83, 5.35, 39.9], [0.76, 6.43, 39.91], [3.04, 3.07, 39.86], [-1.49, 3.1, 39.87], [0.77, 3.08, 38.21], [3.58, 5.9, 37.67], [-2.04, 5.9, 37.66], [0.78, 8.7, 37.11], [-4.84, 5.35, 35.44], [0.76, 6.4, 35.5], [3.16, 3.06, 35.44], [-1.62, 3.09, 35.39], [0.78, 3.07, 33.96], [3.48, 5.94, 33.24], [-1.94, 6.0, 33.14], [0.87, 8.18, 31.83], [-4.9, 5.44, 31.38], [0.77, 4.9, 31.28]], "largest_force_eV_per_A": 0.059}, "notes_on_the_results": {"warnings": ["The slab of FeP₂ carries a field, by which its levels are put 0.17 eV lower at the interface than in its middle. The values are less sure for that.", "Alone, the slab of FeP₂ has states deep in its gap, as a face that isn't fully reconstructed does. Its bare levels, the dipole and the work may therefore be far from a real surface's, and so may the line-up where the crystals hardly bond.", "BaTe₃'s bare levels, and so the dipole, are those of its partly filled plane, and may be far from a real surface's. So may the line-up, where the crystals hardly bond.", "The joined cell has next to no gap in r²SCAN, so the offsets depend on how the states there are filled.", "The joined cell has rearranged, moving an atom of Te in BaTe₃ by 1.6 Å, and another search could end elsewhere."]}, "run_times": ["structure search with the learned potential PET-MAD and D3 (160 atoms): 305 s on 16 vCPUs (AMD EPYC).", "r²SCAN+rVV10 potentials and edges of a bulk crystal in our DFT code, 2 runs (6 to 8 atoms): 6 to 7 s each on 16 vCPUs (AMD EPYC).", "HSE06 band edges of a bulk crystal in our DFT code, 2 runs (6 to 8 atoms): 6 to 32 s each on 16 vCPUs (AMD EPYC, Intel Xeon).", "r²SCAN+rVV10 relaxation of a slab in our DFT code, 3 runs (40 to 160 atoms): 70 to 896 s each on 16 vCPUs (Intel Xeon).", "r²SCAN+rVV10 single point of a slab in our DFT code, 3 runs (40 to 160 atoms): 84 to 542 s each on 16 vCPUs (Intel Xeon)."]}